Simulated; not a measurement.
{"formula": "Sr3AgPtO6", "space_group": "R-3c", "property": "Bader charges", "method": {"name": "r²SCAN, with Bader's analysis of the density", "program": "our DFT code", "known_error": "In our tests on over 100 crystals, our DFT code's and VASP's mean charges of an element differed by 0.01 e in the median, and by about 0.3 e at most, in perchlorates, where our DFT code's match a calculation with all the electrons."}, "notes": ["A Bader charge is not an oxidation state: in a salt it's usually smaller, and in an alloy it also counts how the atoms share the space.", "Our own script averages the atoms' charges, and gives any maximum of the density on a bond between two like atoms of a non-metal or metalloid to those atoms.", "Electrons between the atoms, as in an electride, count as an atom's unless the density has a maximum there.", "The values leave out spin–orbit coupling.", "The remaining notes are on the crystal's structure and ground state.", "Without a U, r²SCAN can turn an insulating oxide or halide with moments into a metal.", "r²SCAN can give a metal moments that are too large, or that the real one lacks, and can choose the wrong order."], "caution": "The crystal's structure or ground state is in some doubt; see the notes after the results.", "structure": {"cell": {"a": 9.561, "c": 11.875}, "sites": [["Ag", "6a", 0, 0, 0.25], ["Sr", "18e", 0.3589, 0, 0.25], ["Pt", "6b", 0, 0, 0], ["O", "36f", 0.0213, 0.1794, 0.3998]], "relaxed_in": "r²SCAN", "starting_structure": "a guess, made by putting other elements into another crystal's structure, and relaxing or resizing it with learned potentials"}, "values": {"mean_charges_e": {"Ag": 0.67, "Sr": 1.6, "Pt": 1.59, "O": -1.18}, "mean_basin_volumes_Å3": {"Ag": 18.3, "Sr": 16.1, "Pt": 11.4, "O": 13.1}}, "ground_state": {"method": "r²SCAN", "program": "our DFT code", "energy_above_hull_meV_per_atom": 0, "magnetic_order": "antiferromagnetic", "kind_of_order_is_decided_in_this_method": false}, "notes_on_the_results": {"notes": ["The remaining notes are on the crystal's structure and ground state.", "The magnetic order is undecided, since the lowest states are too close to rank with confidence.", "The ground state's Fermi level lies about 0.3 eV below a gap of about 2.5 eV, with 4 holes between them for every 44 atoms.", "Spin–orbit coupling takes the ground state's density of states at the Fermi level from 0.34 to 0.44 per eV per atom.", "The moments vanish in a run with spin–orbit coupling, so the magnetic order that is given may exist only without it."]}, "run_times": {"this_property": ["Our DFT code, r²SCAN single point with Bader charges (44 atoms, 250 k-points, spin-polarised): 3.8 min on 16 vCPUs (AMD EPYC)."]}}